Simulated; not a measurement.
{"formula": "Rb3AsO3", "space_group": "P2_13", "property": "effective masses", "method": {"name": "r²SCAN without spin–orbit coupling or phonons, as the bare bands' conductivity masses, averaged over each edge's carriers at 300 K", "program": "The DFT code and BoltzTraP2 26.3.1", "known_error": "We have no test on bands as narrow as its holes', whose masses depend strongly on the functional, and whose real carriers often hop as small polarons, while in our tests the electrons' masses of 12 semiconductors were 8% off HSE06's."}, "notes": ["The distance to the next band is the least at one k-point, among the states within 0.1 eV of the edge.", "Coordinates of k are in the reciprocal axes of the conventional cell.", "The remaining notes are on the crystal's structure and ground state.", "The gap in r²SCAN is typically 20 to 30% too narrow, by our tests."], "values": {"electron_mass_mₑ": 2.1, "electron_density_of_states_mass_mₑ": 5.8, "effective_density_of_conduction_states_at_300_K_per_cm3": 3.5e+20, "conduction_bottom_at": "near k = (0.5, 0.5, 0.43)", "distance_to_the_next_conduction_band_eV": 0.0, "hole_mass_mₑ": 8.6, "hole_density_of_states_mass_mₑ": 15, "effective_density_of_valence_states_at_300_K_per_cm3": 1.4e+21, "valence_top_at": "near k = (0.5, 0.5, 0.43)", "distance_to_the_next_valence_band_eV": 0.0}, "structure": {"cell": {"a": 8.549}, "sites": [["Rb", "4a", 0.0231, 0.0231, 0.0231], ["Rb", "4a", 0.2759, 0.2759, 0.2759], ["Rb", "4a", 0.7811, 0.7811, 0.7811], ["As", "4a", 0.5022, 0.5022, 0.5022], ["O", "12b", 0.0053, 0.2, 0.4561]], "relaxed_in": "r²SCAN", "starting_structure": "a guess, made by putting other elements into another crystal's structure, and relaxing or resizing it with learned potentials"}, "ground_state": {"method": "r²SCAN", "program": "dft", "energy_above_hull_meV_per_atom": 0, "magnetic_order": "none"}, "notes_on_the_results": {"notes": ["Two bands meet at the conduction bottom, to within 5 meV.", "Four bands meet at the valence top, to within 5 meV."]}, "run_times": {"this_property": ["r²SCAN single point with band energies, 5 runs (28 atoms, 3×3×3 k-mesh): from 15 s (bands at 11 k-points) to 3.3 min (bands at 320 k-points) on 16 vCPUs, summing to 6.5 min.", "r²SCAN single point with band energies, 2 runs (28 atoms, 3×3×3 k-mesh): 24 s (bands at 2 k-points) and 32 s (bands at 3 k-points) on 4 vCPUs (Intel Xeon).", "BoltzTraP2, band interpolation and Boltzmann transport (28 atoms, 8 bands, 246 irreducible k-points): 8 s on 4 vCPUs (Intel Xeon).", "Together these used 1.8 vCPU-hours."]}}